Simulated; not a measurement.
{"formula": "Zr2Mn5AlB2", "space_group": "P4/mbm", "property": "a calculation that gave no result", "of": {"calculation": "magnetocrystalline anisotropy", "settings": {"functional": "r2SCAN", "self-consistent": false}}, "method": {"name": "magnetocrystalline anisotropy, for the crystal as relaxed in r²SCAN", "program": "dft"}, "notes": ["The remaining notes are on the crystal's structure and ground state.", "r²SCAN can give a metal moments that are too large, or that the real one lacks, and can choose the wrong order."], "structure": {"cell": {"a": 8.917, "c": 3.219}, "sites": [["Zr", "4g", 0.172, 0.672, 0], ["Mn", "2c", 0, 0.5, 0.5], ["Mn", "8j", 0.0686, 0.2225, 0.5], ["Al", "2a", 0, 0, 0], ["B", "4g", 0.3818, 0.8818, 0]], "relaxed_in": "r²SCAN", "starting_structure": "a guess, made by putting other elements into a known structure and scaling its cell"}, "ground_state": {"method": "r²SCAN", "program": "dft", "energy_above_hull_meV_per_atom": 102, "magnetic_order": "ferromagnetic"}, "notes_on_the_results": {"notes": ["The anisotropy is not settled, since the spins' response to spin–orbit coupling comes out unstable. An unstable response may be the method's fault, or the calculated collinear order may be no minimum."]}, "run_times": {"this_calculation": ["r²SCAN single point with force-theorem magnetic anisotropy, stopped by an error, 3 runs (20 atoms, 162 k-points, spin-polarised): 94 s to 6.8 min each on 16 vCPUs (Intel Xeon), summing to 10 min."]}}